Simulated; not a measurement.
{"formula": "Zr4InGe", "space_group": "P4/mcc", "property": "orbital make-up of the electronic states", "method": {"name": "r²SCAN, with Löwdin's projections of the states", "program": "our DFT code", "known_error": "In our tests on 61 crystals, our DFT code and VASP agreed within 0.05 eV on a centre and 1 point on a share nine times in ten, but another choice of orbitals often changes a share by 10 to 60% of itself, and typically moves a centre by 0.1 eV, or by 0.3 for an early metal's d and 0.7 for a metal's p."}, "notes": ["Our DFT code projects the states on free atoms' orbitals, made orthogonal by Löwdin's method, and our own script averages over energy, so counts and shares are approximate.", "A shell's centre is the mean energy of the middle 80% of its filled states, over all its element's atoms, and its marks are the means around their 10% and 90% points. Its count includes its share of the bonds, so a formally empty shell has one too.", "Energies are from the Fermi level, and states are counted down to −17 eV. A shell may have gaps between its marks, so its centre is a mean and needn't be a level. Weight in a distant band can pull a mark far out, and the centre too.", "Densities of states are of both spins, and are converged to about 5%, except beside narrow peaks and in dips. Those at the Fermi level are averaged over about 0.1 eV, so beside a steep edge they take in its tail.", "The rest of the states lies in shells that aren't named, such as most elements' outer s, or in no orbital, as between the atoms. Most metals' empty p shells aren't projected on, so their neighbours' counts and shares take in part of that weight.", "These states are calculated without spin–orbit coupling, which would split In 5p."], "values": {"filled_shells": {"Zr 4d": {"electrons_per_atom": 3.1, "centre_eV": -1.16, "lower_mark_eV": -3.8, "upper_mark_eV": -0.3}, "In 5s": {"electrons_per_atom": 1.1, "centre_eV": -5.99, "lower_mark_eV": -7.6, "upper_mark_eV": -2.2}, "In 5p": {"electrons_per_atom": 2.5, "centre_eV": -2.16, "lower_mark_eV": -5.5, "upper_mark_eV": -0.5}, "Ge 4s": {"electrons_per_atom": 1.3, "centre_eV": -8.8, "lower_mark_eV": -10.3, "upper_mark_eV": -4.9}, "Ge 4p": {"electrons_per_atom": 3.0, "centre_eV": -2.79, "lower_mark_eV": -5.5, "upper_mark_eV": -1.0}}, "states_at_the_fermi_level_per_eV_per_atom": 0.77, "mean_states_per_eV_per_atom_in_ranges_from_the_fermi_level": {"−1.5 to 0 eV": 1.22, "−0.3 to 0 eV": 0.92, "0 to 0.3 eV": 0.56, "0 to 1.5 eV": 0.57}, "shares_at_the_fermi_level_percent": {"Zr 4d": 77, "In 5p": 8, "Ge 4p": 3, "the rest": 11}, "states_at_the_fermi_level_per_eV_per_atom_of_its_element": {"Zr 4d": 0.9, "In 5s": 0.02, "In 5p": 0.36, "Ge 4s": 0.011, "Ge 4p": 0.15}}, "structure": {"cell": {"a": 6.805, "c": 5.565}, "sites": [["Zr", "8m", 0.1618, 0.358, 0], ["In", "2a", 0, 0, 0.25], ["Ge", "2c", 0.5, 0.5, 0.25]], "relaxed_in": "r²SCAN", "starting_structure": "a guess, made by putting other elements into a known structure and scaling its cell"}, "ground_state": {"method": "r²SCAN", "program": "our DFT code", "energy_above_hull_meV_per_atom": 61, "magnetic_order": "none"}, "notes_on_the_results": {"notes": ["Within 1.5 eV of the Fermi level the density of states, per eV and atom and averaged over about 0.1 eV, is highest (1.77) at −0.50 eV. It stays above half of that from −1.18 to −0.12 eV. Within 1.5 eV of the Fermi level it is lowest (0.37) at +0.50 eV."]}, "run_times": {"this_property": ["Our DFT code, r²SCAN single point with density of states (12 atoms, 175 k-points, 1,200-point k-mesh for the density of states): 20 s on 16 vCPUs (AMD EPYC)."]}}